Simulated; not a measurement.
{"title": "Diffusion of Br through Mo₃Al, as an interstitial", "series": ["Br in intermetallic compounds, between the sites", "Light impurities in Mo₃Al, between the sites"], "method": "Plane-wave PAW DFT in VASP 6.6.1, in a neutral periodic cell of the ideal crystal, of fixed size, with no spin–orbit coupling. The supercells have no spin, though PBEsol tested the guest's main structures for a moment. The learned potentials PET-MAD-S 1.6 and PET-OMat-S 1.0 proposed structures and shaped the optimiser's steps, and give none of the values. r²SCAN relaxed them with quicker settings: a coarse 2×2×2 k-mesh, a smearing of 0.2 eV, a cutoff of 400 eV, and softer PAW datasets, some with fewer semicore shells. Those also gave the guest's force constants, by central differences with the host held still. Its final energies are single points at 500 eV, with the recommended or harder datasets, on a 4×4×4 mesh in the coarse mesh's density (Harris's energy), extrapolated from a smearing of 0.1 eV to none. For those each structure was given any symmetry that it had within 0.1 Å, and stretched to those datasets' lattice, which was relaxed at 800 eV. r²SCAN+rVV10, PBEsol and RPBE gave single points at those structures on the coarse mesh, stretched to each one's own lattice (for r²SCAN+rVV10 only to first order, by the pressure), and take r²SCAN's correction for the mesh and its force constants. Each relaxed its own gases and elements.", "search": "Between them the potentials found 10 forms and tried 49 paths. r²SCAN's runs on those that could matter numbered 17 for single points, 2 for relaxations and 3 for searches for saddles. Each new saddle that converged was followed down to its ends. Twenty random cases were searched again, harder and from another seed but with the same potentials. They gave no path that was over 0.02 eV (1%) lower. The guest may push out a host atom that stays near, but the crystal has no other defect. In a real film, grain boundaries are often much faster than the lattice.", "definitions": "A migration barrier is the highest saddle of the lowest path found on which the guest can travel without end in those directions, over its lowest form. Directions are on the conventional cell's three axes. The diffusivity is a lone interstitial's, from harmonic transition-state theory for each hop found, summed over the crystal's network of them. It counts only the guest's own vibrations, and leaves out the host's, tunnelling, recrossing, expansion, melting and changes of phase. The theory fails where a barrier is under a few kT, and an error of 0.1 eV is 0.75 decades at 400 °C. The activation energy and D₀ are those of the tangent to ln D against 1/kT. The permeability is the interstitials' steady flux times a film's thickness, with 1 bar of each named gas on one side and no guest on the other. It assumes a dilute solution, surfaces in equilibrium with the gases, and that no compound of the guest forms, so under a reactive gas it's only a coefficient, to be scaled down to the guest's real activity. A relaxation volume is the defect's swelling of the crystal at a fixed shape: the rise in the cell's pressure times its volume, over the bulk modulus for an even scaling of the perfect crystal. A free crystal's can differ much where the crystal is anisotropic or its atoms shift under pressure, and a small one even in sign. The strain energy is roughly what the even swelling would release, and hasn't been taken off.", "known_errors": "We found no sound measurement for this sort of guest and host, so these values are unchecked. In tests, a still finer mesh moved barriers by up to 0.04 eV (3%) in eight cases, harder datasets at 600 eV by up to 0.01 eV (1%) in six, and a self-consistent density by as much in five. The fine mesh's own correction can be 0.2 eV (about 10%), so the path that the coarse one chose may not be quite the lowest. The cell's size wasn't tested. Relaxation volumes come from the coarse mesh, and were up to 12% off for five interstitials, and probably about 20% for copper's vacancy, though one doubtful test gave 50%. A hop that seemed to lie well under the highest had only one single point, which can miss its top.", "doubts": ["Some of these results are doubtful; see the notes after them."], "host": {"name": "Mo₃Al", "structure": "Cr₃Si type (A15)", "space_group": "Pm-3n (223)", "r²SCAN lattice constants, Å": [4.952, 4.952, 4.952], "r²SCAN bulk modulus, under a uniform stretch with no relaxation, GPa": 235, "supercell": "128 sites, about 14 Å or more from their images", "formation energy, eV per atom": {"r²SCAN": -0.26, "r²SCAN+rVV10": -0.25, "PBEsol": -0.24, "RPBE": -0.24}, "r²SCAN mean Bader charges, e": {"Mo": -0.4, "Al": 1.19}}, "traps": "In r²SCAN, the Al vacancy binds this guest by 7.80 eV. In r²SCAN, the Mo vacancy binds this guest by 7.55 eV. With vacancies in equilibrium, r²SCAN has at most about 10^-33 of the guests as interstitials at 400 °C. So a measured diffusivity would be that much lower, unless the guest moves faster with vacancies, which wasn't calculated. Such traps lower the effective diffusivity, but not the steady permeation by interstitials.", "values": {"migration barrier in all three dimensions, eV": {"static": {"r²SCAN": 1.09, "r²SCAN+rVV10": 1.12, "PBEsol": 1.0, "RPBE": 0.96}, "with zero-point energies": {"r²SCAN": 1.08, "r²SCAN+rVV10": 1.12, "PBEsol": 1.0, "RPBE": 0.96}}, "agreement": "r²SCAN, r²SCAN+rVV10, PBEsol and RPBE put the lowest static barrier from 0.96 to 1.12 eV, a spread of 15% of r²SCAN's value.", "diffusivity": {"log₁₀ D, with D in m²/s": {"100 °C": {"r²SCAN": -21.5, "r²SCAN+rVV10": -22.0, "PBEsol": -20.4, "RPBE": -19.9}, "400 °C": {"r²SCAN": -15.0, "r²SCAN+rVV10": -15.3, "PBEsol": -14.4, "RPBE": -14.1}, "800 °C": {"r²SCAN": -12.0, "r²SCAN+rVV10": -12.1, "PBEsol": -11.6, "RPBE": -11.4}}, "activation energy at 400 °C, eV": {"r²SCAN": 1.09, "r²SCAN+rVV10": 1.12, "PBEsol": 1.01, "RPBE": 0.96}, "log₁₀ D₀ at 400 °C, with D₀ in m²/s": {"r²SCAN": -6.9, "r²SCAN+rVV10": -6.9, "PBEsol": -6.9, "RPBE": -6.9}}, "log₁₀ of the permeability, in atoms m⁻¹ s⁻¹": {"under Br₂": {"100 °C": {"r²SCAN": -116.6, "r²SCAN+rVV10": -115.6, "PBEsol": -108.6, "RPBE": -112.7}, "400 °C": {"r²SCAN": -57.1, "r²SCAN+rVV10": -56.6, "PBEsol": -52.7, "RPBE": -55.0}, "800 °C": {"r²SCAN": -29.5, "r²SCAN+rVV10": -29.2, "PBEsol": -26.7, "RPBE": -28.2}}, "under HBr and H₂": {"100 °C": {"r²SCAN": -124.3, "r²SCAN+rVV10": -123.2, "PBEsol": -116.1, "RPBE": -119.6}, "400 °C": {"r²SCAN": -61.6, "r²SCAN+rVV10": -61.0, "PBEsol": -57.1, "RPBE": -59.0}, "800 °C": {"r²SCAN": -32.4, "r²SCAN+rVV10": -32.1, "PBEsol": -29.6, "RPBE": -30.8}}}}, "the lowest form, in r²SCAN": {"form": "The guest lies 1.75 Å from the nearest site, which is one of Mo.", "guest's nearest atoms' distances, Å": {"Mo": [2.29, 2.29, 2.29], "Al": [2.42, 2.42]}, "guest's Bader charge, e": -1.07, "guest's Bader volume, Å³": 16.9, "quanta of the guest's vibrations, meV": [20, 37, 37], "relaxation volume, Å³": 26.5, "strain energy of the fixed cell, eV": 0.27, "atoms around the guest (x y z from it, Å)": "Mo 0.00 -1.62 -1.62; Mo 1.62 0.00 1.62; Mo -1.62 1.62 0.00; Al -1.39 -1.39 1.39; Al 1.39 1.39 -1.39; Mo 1.28 -2.51 1.22; Mo -2.51 -1.22 -1.28; Mo -1.22 1.28 2.51; Mo -1.28 1.22 -2.51; Mo 1.22 2.51 1.28; Mo 2.51 -1.28 -1.22"}, "the highest saddle for travel in all three dimensions, in r²SCAN": {"on a hop in which": "the guest moves 1.72 Å", "form": "The guest lies 1.63 Å from the nearest site, which is one of Mo.", "guest's nearest atoms' distances, Å": {"Mo": [2.2, 2.2, 2.28, 2.28], "Al": [2.7, 2.7]}, "guest's Bader charge, e": -0.87, "guest's Bader volume, Å³": 15.9, "quanta of the guest's vibrations across the path, meV": [27, 55], "relaxation volume, Å³": 30.0, "strain energy of the fixed cell, eV": 0.34, "atoms around the guest (x y z from it, Å)": "Mo -0.30 -1.22 -1.80; Mo 1.22 0.30 1.80; Mo -0.26 1.55 -1.65; Mo -1.55 0.26 1.65; Al 2.34 0.21 -1.34; Al -0.21 -2.34 1.34; Al -0.20 2.71 1.27; Al -2.71 0.20 -1.27; Mo 2.26 -2.26 0.00"}, "path": {"about": "These hops can be repeated without end, with any steps between forms that differ by under 0.35 Å, which are taken to have no barrier and aren't listed. Energies here are r²SCAN's with the quicker settings, which can be 0.1 eV or more off, over form A, which is the lowest. A form with no energy wasn't fully relaxed in DFT, and its shape may be a learned potential's.", "forms": {"A": {"energy, eV": 0.0, "form": "The guest lies 1.75 Å from the nearest site, which is one of Mo.", "guest's nearest atoms' distances, Å": {"Mo": [2.29, 2.29, 2.29], "Al": [2.42, 2.42]}}, "B": {"energy, eV": null, "form": "The guest lies 1.73 Å from the nearest site, which is one of Mo.", "guest's nearest atoms' distances, Å": {"Mo": [2.22, 2.23, 2.23, 2.24], "Al": [2.81, 2.82, 2.84, 2.85]}}}, "hops": [{"from": "A", "to": "B", "in which": "the guest moves 1.72 Å", "top, eV": 1.06}, {"from": "B", "to": "A", "in which": "the guest moves 1.72 Å", "top, eV": 1.06}]}, "notes_on_the_results": {"doubts": ["The fixed cell holds 0.27 eV of strain with the lowest interstitial, and in a larger one its energy would probably be lower by half of that or more.", "The fixed cell holds 0.34 eV of strain with the highest saddle, and in a larger one its energy would probably be lower by half of that or more."]}, "run_times": ["a perfect crystal, relaxed in r²SCAN in VASP, 4 runs (1 to 8 atoms): 50 to 393 s each on 32 vCPUs (AMD EPYC, Intel Xeon).", "a perfect crystal, relaxed in PBEsol in VASP, 3 runs (1 to 8 atoms): 27 to 182 s each on 32 vCPUs (AMD EPYC).", "a perfect crystal, relaxed in RPBE in VASP, 3 runs (1 to 8 atoms): 27 to 259 s each on 32 vCPUs (AMD EPYC, Intel Xeon).", "a perfect crystal, relaxed in r²SCAN+rVV10 in VASP, 3 runs (1 to 8 atoms): 50 to 359 s each on 32 vCPUs (AMD EPYC, Intel Xeon).", "a reference gas, relaxed in r²SCAN in VASP, with its vibrations, 3 runs (2 atoms): 171 to 225 s each on 16 vCPUs (AMD EPYC).", "a reference gas, relaxed in PBEsol in VASP, with its vibrations, 3 runs (2 atoms): 78 to 195 s each on 16 vCPUs (AMD EPYC).", "a reference gas, relaxed in RPBE in VASP, with its vibrations, 3 runs (2 atoms): 80 to 177 s each on 16 vCPUs (AMD EPYC).", "a reference gas, relaxed in r²SCAN+rVV10 in VASP, with its vibrations, 3 runs (2 atoms): 389 to 766 s each on 16 vCPUs (AMD EPYC).", "single points in r²SCAN and r²SCAN+rVV10 in VASP, with Bader charges by critic2, and r²SCAN's levels on the fine mesh, 3 runs (128 to 129 atoms): 4,855 to 8,071 s each on 32 vCPUs (AMD EPYC).", "a PBEsol single point in VASP, on the coarse mesh, 3 runs (128 to 129 atoms): 1,130 to 1,859 s each on 16 vCPUs (AMD EPYC, Intel Xeon).", "a RPBE single point in VASP, on the coarse mesh, 3 runs (128 to 129 atoms): 1,204 to 1,434 s each on 16 vCPUs (Intel Xeon).", "a search for forms and paths with the learned potential PET-MAD-S 1.6, which only proposes structures (129 atoms): 2,255 s on 8 vCPUs (AMD EPYC).", "a search for forms and paths with the learned potential PET-OMat-S 1.0, which only proposes structures (129 atoms): 668 s on 8 vCPUs (AMD EPYC).", "the choice of the next runs, with any further paths from the learned potential PET-MAD-S 1.6, 10 runs: 1 to 45 s each on 4 vCPUs (AMD EPYC, Intel Xeon).", "a r²SCAN single point in VASP, to screen a proposed structure, 17 runs (129 atoms): 1,182 to 6,961 s each on 16 vCPUs (AMD EPYC, Intel Xeon).", "a r²SCAN relaxation in VASP, with the guest's force constants, 2 runs (129 atoms): 5,859 to 10,474 s each on 32 vCPUs (AMD EPYC).", "a r²SCAN search for a saddle in VASP, with the guest's force constants and a descent to its ends, 2 runs (129 atoms): 7,032 to 16,378 s each on 32 vCPUs (Intel Xeon).", "a search for a saddle in VASP, with no result as it passed its time limit: 69,004 s on 32 vCPUs (AMD EPYC).", "PBEsol single points in VASP, with and without spin, 2 runs (129 atoms): 4,183 to 4,190 s each on 16 vCPUs (AMD EPYC, Intel Xeon)."]}